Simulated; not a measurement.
{"formula": "LaCmPo6", "space_group": "Amm2", "property": "magnetic ground state among collinear orders", "method": {"name": "r²SCAN+rVV10", "program": "dft", "known_error": "On compounds of Ce, Yb and the actinides in our tests, it told rightly whether a magnet has a net moment or is an antiferromagnet in 29 of 41, and gave moments to 30 of 43 that have no magnetic order."}, "notes": ["The moments are spins alone, and a site's is that within a sphere whose radius is about 0.4 of its atom's shortest bond.", "The values with spin–orbit coupling rest on a further run, with no atom moved and the spins started along c. All the others leave it out.", "Nearly all the compounds of Cm and Po from which the hull is built are copies of like elements' compounds, so a missing competing phase is likelier than usual."], "caution": "Some of these results are doubtful; see the notes after them.", "values": {"magnetic_order": "antiferromagnetic", "kind_of_order_is_decided_in_this_method": false, "net_moment_μB_per_formula_unit": 0.0, "site_moments_μB": {"Cm": [6.94, -6.94]}, "with_spin_orbit": {"sizes_of_spin_moments_μB": {"Cm": 6.79}}, "without_it_on_the_same_k_points": {"sizes_of_spin_moments_μB": {"Cm": 6.94}}, "list_of_orders": [{"order": "the ground state's order (spins opposed in half of the Cm–Cm pairs at 4.54 Å and half at 13.62 Å)", "energy_meV_per_magnetic_atom": -2.4}, {"order": "spins opposed in all of the Cm–Cm pairs at 4.54 Å and half at 13.62 Å", "energy_meV_per_magnetic_atom": -0.3}, {"order": "parallel spins", "energy_meV_per_magnetic_atom": 0}, {"order": "spins opposed in none of the Cm–Cm pairs at 4.54 Å and all at 13.62 Å", "energy_meV_per_magnetic_atom": 1.0}]}, "structure": {"cell": {"a": 4.552, "b": 4.541, "c": 26.837}, "sites": [["La", "2a", 0, 0, 0], ["Cm", "2b", 0.5, 0, 0.3391], ["Po", "2a", 0, 0, 0.2424], ["Po", "2a", 0, 0, 0.5994], ["Po", "2a", 0, 0, 0.8728], ["Po", "2b", 0.5, 0, 0.0995], ["Po", "2b", 0.5, 0, 0.4631], ["Po", "2b", 0.5, 0, 0.7426]], "relaxed_in": "r²SCAN+rVV10", "starting_structure": "a guess, made by putting other elements into another crystal's structure, with its cell estimated from like compounds, by learned potentials and a fit to DFT's volumes"}, "ground_state": {"method": "r²SCAN+rVV10", "program": "dft", "energy_above_hull_meV_per_atom": 2}, "notes_on_the_results": {"notes": ["By their coarse meshes of k-points, the list's energies can be several meV off.", "The magnetic order is undecided, since the lowest states are too close to rank with confidence. One of them has a net moment of 6.9 μB per formula unit, and the values are for another. Spins are opposed in half of the Cm–Cm pairs at 4.55 Å and in all at 6.43 Å. The spins form alternating (011) layers, 4.5 Å apart.", "This is the lowest state found from six collinear starts. The list's distances and energies, per Cm, are from rougher runs with fewer k-points, on the structure relaxed from parallel spins. With the two compared states relaxed and with the full k-points, this state lies 3.5 meV per Cm below parallel spins. The list leaves out further states, from +2.1 up.", "r²SCAN+rVV10 can choose the wrong magnetic order in a metal."]}}